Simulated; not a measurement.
{"material": "I-42d ZnSnSb₂(110) on I-42d CuInTe₂(110)", "family": "junctions of semiconductors and insulators", "design": {"substrate": "CuInTe2", "film": "ZnSnSb2", "fit": 1}, "method": "One abrupt interface between two stoichiometric slabs in vacuum, at 0 K, with the film strained to the substrate. Indices are on the axes of each space group's standard setting. Each crystal was relaxed beforehand in r²SCAN+rVV10 in VASP. The learned potential PET-MAD ranked its faces and endings, and with D3 chose the arrangement, and but for magnetic metals and some other magnets set the film's thinning and inner displacements and each slab's far face, which DFT holds as they are. r²SCAN+rVV10 in our DFT code (PAW, 480 eV, dipole correction) relaxed up to 6 Å on each side of the interface, and the same atoms of each slab alone, for up to three pairs of endings. The values are those of the pair with the highest work of separation less the cost of its two cuts, which is the potential's less what the bare slabs gain in DFT. Band edges are those of the unstrained bulk crystals in HSE06, plus any spin–orbit shift from r²SCAN in VASP, lined up by the atoms' potentials in each slab's middle, and followed to the interface along any field there.", "check_against_measurements": {"summary": "The valence offsets were compared with published measurements on 103 pairs, whatever face was measured, and the conduction offsets on 40, many of them derived from measured gaps. They were 0.91 and 0.93 eV off (root mean square). Half of the valence offsets were within 0.38 eV, but 19 missed by over 1 eV, and the worst by 3.9 eV. Sorted afterwards, those with a face that is said to be made neutral by a partly filled plane, or with a warning of a field, did no better than predicting no change, and those with a gap of over 6 eV were about 1.2 eV off. The work and the dipole are unchecked. About a fifth of the library was added after this comparison: most of its magnets, ordered alloys and semimetals, every crystal of over 24 atoms, and those with Pr, Nd or a noble gas.", "properties": {"valence offset": {"bar": "missed, with a mean error in a change of 0.92 eV, against a bar of 0.35 and 1.76 for predicting no change", "least_change_taken_as_resolved": "0.95 eV"}, "conduction offset": {"bar": "missed, with a mean error in a change of 0.70 eV, against a bar of 0.35 and 1.42 for predicting no change", "least_change_taken_as_resolved": "0.95 eV"}}}, "known_limit": "Our DFT code often warns that a k-mesh, which is shifted off Γ, lacks the crystal's symmetry. For 107 bulk crystals with that warning, the HSE06 gaps were within 0.1 eV of VASP's. Its effect on the slabs is untested.", "warnings": ["Nothing tests how far the two crystals would react in time, or whether this interface could be grown. Other faces, endings or oxygen contents can give very different values."], "caution": "Some of these results are doubtful; see the notes after them.", "substrate": {"formula": "CuInTe2", "space_group": "I-42d", "lattice_lengths_A": [6.209, 6.209, 12.407], "face": "(110)", "cells_in_the_ending": 1, "outer_planes_before_relaxing": "CuInTe, Te at 0.3 Å, CuInTe at 2.3 Å, Te at 2.5 Å", "on_the_relaxed_bare_face": "each element's outermost atom lies at a depth of 0.0 Å for Te, 0.9 Å for Cu and 0.9 Å for In", "hse06_gap_eV": 0.83, "r2scan_rvv10_gap_without_spin_orbit_coupling_eV": 0.46, "spin_orbit_coupling_included": true, "bare_ionisation_energy_eV": 5.01, "bare_electron_affinity_eV": 4.17}, "film": {"formula": "ZnSnSb2", "space_group": "I-42d", "lattice_lengths_A": [6.287, 6.287, 12.616], "face": "(110)", "cells_in_the_ending": 1, "outer_planes_before_relaxing": "ZnSnSb₂, ZnSnSb₂ at 2.3 Å", "on_the_relaxed_bare_face": "each element's outermost atom lies at a depth of 0.0 Å for Sb, 0.8 Å for Sn and 0.9 Å for Zn", "note": "The lattice lengths are the unstrained crystal's, and the bare levels the strained film's.", "hse06_gap_eV": 0.36, "r2scan_rvv10_gap_without_spin_orbit_coupling_eV": 0.23, "spin_orbit_coupling_included": true, "bare_ionisation_energy_eV": 4.57, "bare_electron_affinity_eV": 4.21}, "fit": "1 cell of ZnSnSb₂(110) on 1 of CuInTe₂(110), with [1-11] along [1-11], in 54.5 Å² and 84 atoms; the film is strained by −1.2% and −1.7% in the plane and +1.1% along its normal", "values": {"valence_offset_eV": 0.44, "conduction_offset_eV": -0.03, "work_of_separation_J_per_m2": 1.11, "shortest_distance_across_A": 2.52, "interface_dipole_eV": 0.01, "alignment": "between types I and II, as the two conduction edges are nearly level"}, "standard_errors": {}, "definitions": {"valence_offset_eV": "The film's valence edge less the substrate's.", "conduction_offset_eV": "The film's conduction edge less the substrate's.", "work_of_separation_J_per_m2": "The energy to part the interface into two relaxed slabs, with the film still strained.", "shortest_distance_across_A": "The shortest distance between an atom of the substrate and one of the film.", "interface_dipole_eV": "How far joining raises the film's levels against the substrate's, from where a common vacuum level puts them."}, "search": ["the learned potential PET-MAD, with D3's dispersion, relaxed 32 placings, and has a work of separation of 1.11 J/m² for this one", "CuInTe₂ ends, before relaxing and in one cell of its face, in CuInTe, Te at 0.3 Å, CuInTe at 2.3 Å, Te at 2.5 Å", "ZnSnSb₂ ends, before relaxing and in one cell of its face, in ZnSnSb₂, ZnSnSb₂ at 2.3 Å"], "other_endings": [], "bonding": "shortest distance across 2.52 Å (Sb–Cu, the film's atom first); contacts within 1.17 times their covalent radii and 0.7 Å of both atoms' shortest: Sb–Cu 1.8 per nm² at 2.52 Å, Zn–Te 1.8 per nm² at 2.68 Å, Sb–In 1.8 per nm² at 2.78 Å, Sn–Te 1.8 per nm² at 2.84 Å", "structure": {"cell_A": [[7.6, 0.0, 0.0], [-2.527, 7.167, 0.0], [0.0, 0.0, 60.48]], "symbols": "Te Cu In Te Te Cu In Te Te Cu In Te Te Cu In Te Te Cu In Te Te Cu In Te Te Cu In Te Te Cu In Te Te Cu In Te Te Cu In Te Te Cu In Te Sb Zn Sn Sb Sb Zn Sn Sb Sb Zn Sn Sb Sb Zn Sn Sb Sb Zn Sn Sb Sb Zn Sn Sb Sb Zn Sn Sb Sb Zn Sn Sb Sb Zn Sn Sb Sb Zn Sn Sb", "substrate_atoms": 44, "positions_from_the_learned_potential_A": [[-0.02, 2.8, 7.91], [2.16, 3.86, 8.72], [7.07, 0.18, 8.73], [2.29, 6.18, 7.8], [3.76, 2.51, 10.13], [1.48, 7.07, 10.06], [-1.27, 3.65, 10.26], [-1.06, 6.42, 10.43], [2.63, 6.36, 12.28], [-2.52, 7.16, 12.42], [2.54, 3.55, 12.43], [-0.08, 2.56, 12.58], [-1.35, 6.15, 14.48], [6.34, 3.58, 14.63], [3.8, 0.0, 14.63], [3.89, 2.81, 14.78], [0.09, 2.81, 16.67], [2.54, 3.58, 16.82], [7.6, 0.0, 16.82], [2.45, 6.15, 16.97], [3.72, 2.56, 18.87], [3.8, 0.0, 19.02], [6.34, 3.58, 19.02], [-1.17, 6.39, 19.17], [2.63, 6.39, 21.06], [7.6, 0.0, 21.21], [2.54, 3.58, 21.21], [-0.08, 2.56, 21.36], [-1.35, 6.15, 23.26], [6.34, 3.58, 23.41], [3.8, 0.0, 23.41], [3.89, 2.81, 23.56], [0.09, 2.81, 25.45], [2.53, 3.59, 25.59], [7.59, 0.0, 25.59], [2.45, 6.15, 25.76], [3.71, 2.56, 27.62], [3.8, 0.0, 27.81], [6.32, 3.59, 27.76], [-1.18, 6.39, 27.93], [2.62, 6.37, 29.84], [5.07, 7.14, 29.98], [2.63, 3.54, 30.03], [-0.02, 2.54, 30.06], [2.4, 6.23, 52.63], [2.2, 3.7, 51.86], [7.38, 0.2, 51.89], [-0.08, 2.81, 52.68], [3.98, 2.71, 50.24], [-1.07, 3.42, 50.3], [1.36, 7.08, 50.15], [-1.24, 6.03, 49.98], [0.01, 2.52, 48.04], [-2.43, 7.08, 47.89], [2.64, 3.49, 47.9], [2.69, 6.29, 47.77], [-1.11, 6.29, 45.77], [1.37, 7.08, 45.65], [-1.16, 3.49, 45.65], [3.82, 2.51, 45.53], [2.56, 6.1, 43.52], [2.64, 3.49, 43.4], [-2.42, 7.08, 43.4], [0.15, 2.71, 43.28], [3.96, 2.71, 41.27], [-1.16, 3.5, 41.15], [1.38, 7.07, 41.15], [-1.25, 6.1, 41.03], [0.02, 2.51, 39.02], [-2.43, 7.08, 38.9], [2.64, 3.49, 38.91], [2.69, 6.29, 38.78], [-1.11, 6.29, 36.78], [1.37, 7.08, 36.66], [-1.15, 3.49, 36.66], [3.83, 2.51, 36.56], [2.56, 6.09, 34.55], [2.66, 3.49, 34.45], [-2.41, 7.06, 34.4], [0.18, 2.7, 34.31], [3.96, 2.72, 32.34], [-1.18, 3.54, 32.25], [1.29, 7.1, 32.25], [-1.33, 6.13, 31.98]], "relaxed_positions_A": [[-0.02, 2.8, 7.91], [2.16, 3.86, 8.72], [7.07, 0.18, 8.73], [2.29, 6.18, 7.8], [3.76, 2.51, 10.13], [1.48, 7.07, 10.06], [-1.27, 3.65, 10.26], [-1.06, 6.42, 10.43], [2.63, 6.36, 12.28], [-2.52, 7.16, 12.42], [2.54, 3.55, 12.43], [-0.08, 2.56, 12.58], [-1.35, 6.15, 14.48], [6.34, 3.58, 14.63], [3.8, 0.0, 14.63], [3.89, 2.81, 14.78], [0.09, 2.81, 16.67], [2.54, 3.58, 16.82], [7.6, 0.0, 16.82], [2.45, 6.15, 16.97], [3.72, 2.56, 18.87], [3.8, 0.0, 19.02], [6.34, 3.58, 19.02], [-1.17, 6.39, 19.17], [2.63, 6.39, 21.06], [7.6, 0.0, 21.21], [2.54, 3.58, 21.21], [-0.08, 2.56, 21.36], [-1.35, 6.15, 23.26], [6.34, 3.58, 23.41], [3.8, 0.0, 23.41], [3.89, 2.81, 23.56], [0.09, 2.8, 25.44], [2.53, 3.59, 25.59], [7.6, -0.01, 25.6], [2.45, 6.16, 25.76], [3.71, 2.57, 27.62], [3.8, 0.0, 27.81], [6.33, 3.58, 27.77], [-1.19, 6.39, 27.94], [2.61, 6.36, 29.84], [5.06, 7.14, 30.0], [2.64, 3.53, 30.04], [-0.02, 2.54, 30.06], [2.41, 6.22, 52.64], [2.21, 3.7, 51.87], [7.38, 0.19, 51.9], [-0.08, 2.81, 52.69], [3.99, 2.71, 50.26], [-1.07, 3.41, 50.31], [1.36, 7.08, 50.16], [-1.23, 6.03, 49.99], [0.02, 2.52, 48.05], [-2.42, 7.08, 47.91], [2.65, 3.49, 47.91], [2.7, 6.29, 47.79], [-1.1, 6.29, 45.78], [1.38, 7.08, 45.66], [-1.15, 3.49, 45.66], [3.82, 2.51, 45.54], [2.56, 6.09, 43.53], [2.64, 3.49, 43.41], [-2.41, 7.07, 43.41], [0.16, 2.71, 43.29], [3.96, 2.7, 41.28], [-1.16, 3.49, 41.16], [1.39, 7.07, 41.16], [-1.24, 6.1, 41.04], [0.03, 2.51, 39.04], [-2.42, 7.08, 38.92], [2.65, 3.49, 38.92], [2.7, 6.29, 38.79], [-1.11, 6.28, 36.79], [1.37, 7.07, 36.68], [-1.14, 3.48, 36.67], [3.83, 2.52, 36.57], [2.57, 6.1, 34.56], [2.65, 3.49, 34.46], [-2.39, 7.05, 34.41], [0.17, 2.69, 34.32], [3.95, 2.71, 32.34], [-1.18, 3.55, 32.26], [1.31, 7.09, 32.25], [-1.32, 6.14, 31.97]], "largest_force_eV_per_A": 0.012}, "notes_on_the_results": {"warnings": ["r²SCAN all but closes ZnSnSb₂'s gap, so its edges are less sure."]}, "run_times": ["structure search with the learned potential PET-MAD and D3 (84 atoms): 143 s on 16 vCPUs (AMD EPYC).", "r²SCAN+rVV10 potentials and edges of a bulk crystal in our DFT code, 2 runs (8 atoms): 7 to 10 s each on 16 vCPUs (AMD EPYC).", "HSE06 band edges of a bulk crystal in our DFT code, 2 runs (8 atoms): 14 to 34 s each on 16 vCPUs (AMD EPYC, Intel Xeon).", "r²SCAN+rVV10 relaxation of a slab in our DFT code, 3 runs (40 to 84 atoms): 35 to 139 s each on 16 vCPUs (AMD EPYC, Intel Xeon).", "r²SCAN+rVV10 single point of a slab in our DFT code, 3 runs (40 to 84 atoms): 50 to 428 s each on 16 vCPUs (AMD EPYC, Intel Xeon)."]}